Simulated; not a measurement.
{"series": "Ordered monolayers: R = 1H,1H,2H,2H-perfluorohexyl; bare AlN(10-10); 3.24 molecules per nm²", "what_changes": "the head", "about": "These values are gathered from the members' own records, and the series may have further members that aren't given here. A pair of members is compared in the methods that have both. The methods disagree on it if two put it in opposite orders, each by more than any stated margin, and it's otherwise too close to tell if one is within that margin. Signs are counted likewise. A percentage is null where the mean size is within the margin. Agreement between methods doesn't show that they're right.", "quantities": [{"quantity": "the energy of the equation, per molecule, in eV", "methods_and_checks": ["Plane-wave PAW DFT in VASP 6.6.1, at 0 K with no vibrations. rev-vdW-DF2 relaxed the structures, and r²SCAN+rVV10, optB88-vdW and BEEF-vdW are single points on those. These calculations missed our marks against measured monolayers, as their changes of work function are off by 69 to 87%, mostly too negative, and their energies are unchecked. A second, harder search of 55 random layers found a packing over 0.1 eV lower for 3 of them, by up to 0.3 eV (16%). It moved their changes of work function, which depend strongly on the packing, by about 0.14 eV (12%) on average, and by up to 1.6 eV."], "members": [{"member": "R–COOH → RCOO* + H*", "rev-vdW-DF2": -5.04, "r²SCAN+rVV10": -5.44, "optB88-vdW": -5.45, "BEEF-vdW": -4.9}, {"member": "R–PO(OH)₂ → RPO₃H* + H*", "note": "Protons moved as it relaxed. In each cell the molecules have given 2 to the face, where by the equation they give 1. The values are of the relaxed structure.", "rev-vdW-DF2": -6.99, "r²SCAN+rVV10": -7.48, "optB88-vdW": -7.45, "BEEF-vdW": -6.82}, {"member": "R–SH → RS* + H*", "rev-vdW-DF2": -3.5, "r²SCAN+rVV10": -3.74, "optB88-vdW": -3.8, "BEEF-vdW": -3.36}], "agreement": {"margin": 0.1, "all methods": {"on_each_member's_sign": {"agree": 3, "disagree": 0}, "on_each_pair's_order": {"agree": 3, "disagree": 0}}, "r²SCAN+rVV10 against rev-vdW-DF2": {"on_each_member's_sign": {"agree": 3, "disagree": 0}, "on_each_pair's_order": {"agree": 3, "disagree": 0}, "mean_difference": -0.377, "mean_absolute_difference_as_percent_of_the_mean_size": 7.3, "mean_absolute_difference_in_changes_between_members_as_percent_of_their_mean_size": 7.2}, "optB88-vdW against rev-vdW-DF2": {"on_each_member's_sign": {"agree": 3, "disagree": 0}, "on_each_pair's_order": {"agree": 3, "disagree": 0}, "mean_difference": -0.39, "mean_absolute_difference_as_percent_of_the_mean_size": 7.5, "mean_absolute_difference_in_changes_between_members_as_percent_of_their_mean_size": 4.6}, "BEEF-vdW against rev-vdW-DF2": {"on_each_member's_sign": {"agree": 3, "disagree": 0}, "on_each_pair's_order": {"agree": 3, "disagree": 0}, "mean_difference": 0.15, "mean_absolute_difference_as_percent_of_the_mean_size": 2.9, "mean_absolute_difference_in_changes_between_members_as_percent_of_their_mean_size": 0.9}}}, {"quantity": "the change of work function, in eV", "methods_and_checks": ["Plane-wave PAW DFT in VASP 6.6.1, at 0 K with no vibrations. rev-vdW-DF2 relaxed the structures, and r²SCAN+rVV10, optB88-vdW and BEEF-vdW are single points on those. These calculations missed our marks against measured monolayers, as their changes of work function are off by 69 to 87%, mostly too negative, and their energies are unchecked. A second, harder search of 55 random layers found a packing over 0.1 eV lower for 3 of them, by up to 0.3 eV (16%). It moved their changes of work function, which depend strongly on the packing, by about 0.14 eV (12%) on average, and by up to 1.6 eV."], "members": [{"member": "R–COOH → RCOO* + H*", "rev-vdW-DF2": -0.05, "r²SCAN+rVV10": -0.04, "optB88-vdW": -0.04, "BEEF-vdW": 0.05}, {"member": "R–PO(OH)₂ → RPO₃H* + H*", "note": "Protons moved as it relaxed. In each cell the molecules have given 2 to the face, where by the equation they give 1. The values are of the relaxed structure.", "rev-vdW-DF2": 2.59, "r²SCAN+rVV10": 2.73, "optB88-vdW": 2.62, "BEEF-vdW": 2.8}, {"member": "R–SH → RS* + H*", "rev-vdW-DF2": 0.62, "r²SCAN+rVV10": 0.66, "optB88-vdW": 0.64, "BEEF-vdW": 0.73}], "agreement": {"margin": 0.3, "all methods": {"on_each_member's_sign": {"agree": 2, "disagree": 0, "too_close_to_tell": 1}, "on_each_pair's_order": {"agree": 3, "disagree": 0}}, "r²SCAN+rVV10 against rev-vdW-DF2": {"on_each_member's_sign": {"agree": 2, "disagree": 0, "too_close_to_tell": 1}, "on_each_pair's_order": {"agree": 3, "disagree": 0}, "mean_difference": 0.0633, "mean_absolute_difference_as_percent_of_the_mean_size": 5.8, "mean_absolute_difference_in_changes_between_members_as_percent_of_their_mean_size": 4.9}, "optB88-vdW against rev-vdW-DF2": {"on_each_member's_sign": {"agree": 2, "disagree": 0, "too_close_to_tell": 1}, "on_each_pair's_order": {"agree": 3, "disagree": 0}, "mean_difference": 0.02, "mean_absolute_difference_as_percent_of_the_mean_size": 1.8, "mean_absolute_difference_in_changes_between_members_as_percent_of_their_mean_size": 0.8}, "BEEF-vdW against rev-vdW-DF2": {"on_each_member's_sign": {"agree": 2, "disagree": 0, "too_close_to_tell": 1}, "on_each_pair's_order": {"agree": 3, "disagree": 0}, "mean_difference": 0.14, "mean_absolute_difference_as_percent_of_the_mean_size": 12.9, "mean_absolute_difference_in_changes_between_members_as_percent_of_their_mean_size": 4.2}}}]}